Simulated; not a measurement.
{"series": "Wet etching of Ge(OH)₃–OSiH₃ by HF₂⁻", "what_changes": "the number of explicit waters", "about": "These values are gathered from the members' own records, and the series may have further members that aren't given here. A pair of members is compared in the methods that have both. The methods disagree on it if two put it in opposite orders, each by more than any stated margin, and it's otherwise too close to tell if one is within that margin. Signs are counted likewise. A percentage is null where the mean size is within the margin. Agreement between methods doesn't show that they're right.", "quantities": [{"quantity": "the free-energy barrier at 25 °C, in kJ/mol, as the largest rise from the separate reactants, their complex or an intermediate", "methods_and_checks": ["Each cluster is a free molecule, whose name gives the bond that breaks after a dash, or as atoms 1 and 2 of its SMILES, and one step's rate isn't a film's etch rate. The functionals' values are def2-TZVPD single points by PySCF 2.15.1, in SMD water unless another continuum is named, on B3LYP-D4's structures, which a learned potential proposed, and with B3LYP-D4's vibrations. Any CCSD(T) is Psi4 1.11's DLPNO, with MP2's correction to the basis limit and ωB97M-V's solvation. The separate reactants are the cluster alone, and the etchant with its waters, each at 1 mol/L but for water, which is pure. Every method's barrier is along the path whose top is the lowest found by ωB97M-V, though it may start from a minimum beside that path, and every method's highest free energy is on that same path, which needn't be the lowest by the other methods. These calculations missed their check against measurements. ωB97M-V's barriers are 13 kJ/mol (17%) off on average for molecules in water, and order 49 of 53 clearly different pairs rightly, but its differences are about as far off as the measured ones are large. Against films' etch rates it's 27 kJ/mol (30%) off for Si, Ge and their compounds, and 44 (54%) too low for metals' oxides. It orders only 24 of 35 clear pairs of films rightly, and wrongly makes nitride faster than silica in dilute HF, and Ge slower than Si in H₂O₂.", {"for": ["no further water molecules", "1 further water molecule"], "about": "The continuum alone hydrates a small ion too weakly, so with few waters the separate reactants lie too high, by tens of kJ/mol where there are none, and the levels above them are too low. The barrier can still be much higher, with so little water to carry a proton or hydrate the group that leaves."}], "members": [{"member": "no further water molecules", "note": "Associative.", "ωB97M-V": 29.9, "PBE0-D3(BJ)": 30.9, "r²SCAN-D4": 27.5, "LC-ωPBE-D3(BJ)": 31.7, "CCSD(T)": 31.6, "ωB97M-V in C-PCM": 30.0}, {"member": "1 further water molecule", "note": "Associative.", "ωB97M-V": 21.2, "PBE0-D3(BJ)": 27.3, "r²SCAN-D4": 14.6, "LC-ωPBE-D3(BJ)": 31.9, "CCSD(T)": 34.1, "ωB97M-V in C-PCM": 19.7}, {"member": "2 further water molecules", "note": "Associative.", "ωB97M-V": 44.5, "PBE0-D3(BJ)": 48.0, "r²SCAN-D4": 36.4, "LC-ωPBE-D3(BJ)": 53.9, "ωB97M-V in C-PCM": 39.6}, {"member": "3 further water molecules", "note": "Associative. Its record lists a doubt.", "ωB97M-V": 42.8, "PBE0-D3(BJ)": 43.2, "r²SCAN-D4": 30.4, "LC-ωPBE-D3(BJ)": 52.6, "CCSD(T)": 54.3, "ωB97M-V in C-PCM": 32.8}, {"member": "4 further water molecules", "note": "Associative.", "ωB97M-V": 44.0, "PBE0-D3(BJ)": 48.5, "r²SCAN-D4": 35.1, "LC-ωPBE-D3(BJ)": 52.2, "ωB97M-V in C-PCM": 34.1}, {"member": "6 further water molecules", "note": "Associative.", "ωB97M-V": 39.2, "PBE0-D3(BJ)": 40.9, "r²SCAN-D4": 33.9, "LC-ωPBE-D3(BJ)": 43.2, "ωB97M-V in C-PCM": 32.6}], "agreement": {"margin": 4.0, "all methods": {"on_each_member's_sign": {"agree": 6, "disagree": 0}, "on_each_pair's_order": {"agree": 6, "disagree": 0, "too_close_to_tell": 9}}, "PBE0-D3(BJ) against ωB97M-V": {"on_each_member's_sign": {"agree": 6, "disagree": 0}, "on_each_pair's_order": {"agree": 10, "disagree": 0, "too_close_to_tell": 5}, "mean_difference": 2.87, "mean_absolute_difference_as_percent_of_the_mean_size": 7.8, "mean_absolute_difference_in_changes_between_members_as_percent_of_their_mean_size": 25.1}, "r²SCAN-D4 against ωB97M-V": {"on_each_member's_sign": {"agree": 6, "disagree": 0}, "on_each_pair's_order": {"agree": 8, "disagree": 0, "too_close_to_tell": 7}, "mean_difference": -7.28, "mean_absolute_difference_as_percent_of_the_mean_size": 19.7, "mean_absolute_difference_in_changes_between_members_as_percent_of_their_mean_size": 38.4}, "LC-ωPBE-D3(BJ) against ωB97M-V": {"on_each_member's_sign": {"agree": 6, "disagree": 0}, "on_each_pair's_order": {"agree": 10, "disagree": 0, "too_close_to_tell": 5}, "mean_difference": 7.32, "mean_absolute_difference_as_percent_of_the_mean_size": 19.8, "mean_absolute_difference_in_changes_between_members_as_percent_of_their_mean_size": 38.9}, "ωB97M-V in C-PCM against ωB97M-V": {"on_each_member's_sign": {"agree": 6, "disagree": 0}, "on_each_pair's_order": {"agree": 8, "disagree": 0, "too_close_to_tell": 7}, "mean_difference": -5.47, "mean_absolute_difference_as_percent_of_the_mean_size": 14.9, "mean_absolute_difference_in_changes_between_members_as_percent_of_their_mean_size": 47.7}, "CCSD(T) against ωB97M-V": {"on_each_member's_sign": {"agree": 3, "disagree": 0}, "on_each_pair's_order": {"agree": 2, "disagree": 0, "too_close_to_tell": 1}, "mean_difference": 8.7, "mean_absolute_difference_as_percent_of_the_mean_size": 27.8, "mean_absolute_difference_in_changes_between_members_as_percent_of_their_mean_size": 51.9}}}, {"quantity": "the path's highest free energy above the separate reactants at 25 °C, in kJ/mol", "methods_and_checks": ["Each cluster is a free molecule, whose name gives the bond that breaks after a dash, or as atoms 1 and 2 of its SMILES, and one step's rate isn't a film's etch rate. The functionals' values are def2-TZVPD single points by PySCF 2.15.1, in SMD water unless another continuum is named, on B3LYP-D4's structures, which a learned potential proposed, and with B3LYP-D4's vibrations. Any CCSD(T) is Psi4 1.11's DLPNO, with MP2's correction to the basis limit and ωB97M-V's solvation. The separate reactants are the cluster alone, and the etchant with its waters, each at 1 mol/L but for water, which is pure. Every method's barrier is along the path whose top is the lowest found by ωB97M-V, though it may start from a minimum beside that path, and every method's highest free energy is on that same path, which needn't be the lowest by the other methods. These calculations missed their check against measurements. ωB97M-V's barriers are 13 kJ/mol (17%) off on average for molecules in water, and order 49 of 53 clearly different pairs rightly, but its differences are about as far off as the measured ones are large. Against films' etch rates it's 27 kJ/mol (30%) off for Si, Ge and their compounds, and 44 (54%) too low for metals' oxides. It orders only 24 of 35 clear pairs of films rightly, and wrongly makes nitride faster than silica in dilute HF, and Ge slower than Si in H₂O₂.", {"for": ["no further water molecules", "1 further water molecule"], "about": "The continuum alone hydrates a small ion too weakly, so with few waters the separate reactants lie too high, by tens of kJ/mol where there are none, and the levels above them are too low. The barrier can still be much higher, with so little water to carry a proton or hydrate the group that leaves."}], "members": [{"member": "no further water molecules", "ωB97M-V": 21.7, "PBE0-D3(BJ)": 26.0, "r²SCAN-D4": 13.4, "LC-ωPBE-D3(BJ)": 31.7, "CCSD(T)": 28.3, "ωB97M-V in C-PCM": 18.0}, {"member": "1 further water molecule", "ωB97M-V": 21.2, "PBE0-D3(BJ)": 27.3, "r²SCAN-D4": 10.6, "LC-ωPBE-D3(BJ)": 31.9, "CCSD(T)": 34.1, "ωB97M-V in C-PCM": 18.9}, {"member": "2 further water molecules", "ωB97M-V": 44.5, "PBE0-D3(BJ)": 48.0, "r²SCAN-D4": 36.4, "LC-ωPBE-D3(BJ)": 53.9, "ωB97M-V in C-PCM": 39.6}, {"member": "3 further water molecules", "ωB97M-V": 42.8, "PBE0-D3(BJ)": 43.2, "r²SCAN-D4": 30.4, "LC-ωPBE-D3(BJ)": 52.6, "CCSD(T)": 54.3, "ωB97M-V in C-PCM": 32.8}, {"member": "4 further water molecules", "ωB97M-V": 44.0, "PBE0-D3(BJ)": 48.5, "r²SCAN-D4": 34.5, "LC-ωPBE-D3(BJ)": 52.2, "ωB97M-V in C-PCM": 34.1}, {"member": "6 further water molecules", "ωB97M-V": 39.2, "PBE0-D3(BJ)": 40.9, "r²SCAN-D4": 33.9, "LC-ωPBE-D3(BJ)": 43.2, "ωB97M-V in C-PCM": 32.6}], "agreement": {"margin": 4.0, "all methods": {"on_each_member's_sign": {"agree": 6, "disagree": 0}, "on_each_pair's_order": {"agree": 8, "disagree": 0, "too_close_to_tell": 7}}, "PBE0-D3(BJ) against ωB97M-V": {"on_each_member's_sign": {"agree": 6, "disagree": 0}, "on_each_pair's_order": {"agree": 10, "disagree": 0, "too_close_to_tell": 5}, "mean_difference": 3.42, "mean_absolute_difference_as_percent_of_the_mean_size": 9.6, "mean_absolute_difference_in_changes_between_members_as_percent_of_their_mean_size": 20.2}, "r²SCAN-D4 against ωB97M-V": {"on_each_member's_sign": {"agree": 6, "disagree": 0}, "on_each_pair's_order": {"agree": 8, "disagree": 0, "too_close_to_tell": 7}, "mean_difference": -9.03, "mean_absolute_difference_as_percent_of_the_mean_size": 25.4, "mean_absolute_difference_in_changes_between_members_as_percent_of_their_mean_size": 23.6}, "LC-ωPBE-D3(BJ) against ωB97M-V": {"on_each_member's_sign": {"agree": 6, "disagree": 0}, "on_each_pair's_order": {"agree": 10, "disagree": 0, "too_close_to_tell": 5}, "mean_difference": 8.68, "mean_absolute_difference_as_percent_of_the_mean_size": 24.4, "mean_absolute_difference_in_changes_between_members_as_percent_of_their_mean_size": 21.0}, "ωB97M-V in C-PCM against ωB97M-V": {"on_each_member's_sign": {"agree": 6, "disagree": 0}, "on_each_pair's_order": {"agree": 9, "disagree": 0, "too_close_to_tell": 6}, "mean_difference": -6.23, "mean_absolute_difference_as_percent_of_the_mean_size": 17.5, "mean_absolute_difference_in_changes_between_members_as_percent_of_their_mean_size": 31.4}, "CCSD(T) against ωB97M-V": {"on_each_member's_sign": {"agree": 3, "disagree": 0}, "on_each_pair's_order": {"agree": 2, "disagree": 0, "too_close_to_tell": 1}, "mean_difference": 10.3, "mean_absolute_difference_as_percent_of_the_mean_size": 36.2, "mean_absolute_difference_in_changes_between_members_as_percent_of_their_mean_size": 29.2}}}]}